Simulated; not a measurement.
{"formula": "LaAu2(SO4)4", "space_group": "C2/m", "property": "magnetic ordering temperature, exchange couplings and magnons", "method": {"name": "r²SCAN fit to collinear orders' energies, with a classical Monte Carlo", "program": "The DFT code and UppASD 6.0.2", "known_error": "On insulators in our tests, it came within a quarter of the measured ordering temperature for 8 of 17, and was mostly too high."}, "notes": ["These values belong to the calculated collinear order, which may well not be the real one, and another order would have others.", "The couplings are from the energies of collinear orders, with the relaxed crystal held. 10 runs were made, in cells of up to 46 atoms. The k-meshes have 30 to 36 points.", "The Curie–Weiss temperature is much rougher than an ordering temperature, and can have the wrong sign where couplings compete.", "With the same couplings, quantum spins S would have mean-field and Curie–Weiss temperatures (S + 1)/S times as large as these classical ones.", "An element's sites are numbered as they come in the structure.", "The values leave out spin–orbit coupling.", "The remaining notes are on the crystal's structure and ground state.", "r²SCAN can choose the wrong magnetic order, or give one to a crystal that really has none."], "caution": "Some of these results are doubtful; see the notes after them.", "structure": {"cell": {"a": 9.143, "b": 9.056, "c": 8.73, "beta": 108.98}, "sites": [["La", "2a", 0, 0, 0], ["Au", "2c", 0, 0, 0.5], ["Au", "2d", 0, 0.5, 0.5], ["S", "8j", 0.1683, 0.2519, 0.736], ["O", "8j", 0.0246, 0.3502, 0.675], ["O", "8j", 0.1397, 0.1632, 0.8626], ["O", "8j", 0.1795, 0.1589, 0.6001], ["O", "8j", 0.1934, 0.1572, 0.207]], "relaxed_in": "r²SCAN", "starting_structure": "a guess, made by putting other elements into another crystal's structure, and relaxing or resizing it with learned potentials"}, "values": {"curie_temperature_K": null}, "ground_state": {"method": "r²SCAN", "program": "dft", "energy_above_hull_meV_per_atom": 3, "magnetic_order": "ferromagnetic", "kind_of_order_is_decided_in_this_method": false}, "notes_on_the_results": {"notes": ["The fit is too poor for any of the figures below to be given as a value. Such a misfit comes from couplings of more than two spins, from orbitals that are filled differently in different orders, or from longer couplings than could be fitted.", "They are fitted to E = −Σ J e·e over pairs of unit vectors, so a positive J favours parallel spins. There are 3 couplings, out to 9.1 Å, which take in those of longer bonds. Of the couplings, 2 are too small to tell from none, and taken as none. The fit misses the energies by 0.05 meV per spin, where those energies span 0.24 meV per spin. The spins are Au1 1.0 μB, by the orders' net moments.", "The chief couplings in meV, each with the first atom's number of such neighbours: Au1–Au1 −0.08 (2 at 8.73 Å).", "All of one atom's couplings add up to: Au1 −0.16 meV.", "Cooled in UppASD, the model ends in a spiral or canted state, 0.16 meV per spin below this order. In that state the Au1–Au1 pairs at 8.73 Å that are parallel in this order have a mean cosine of −1.00.", "In a classical Monte Carlo (UppASD) it is disordered even at a twenty-fifth of the 0.60 K of mean field, so no ordering temperature or magnons are given. Its couplings of over a twentieth of the strongest join the spins only into chains. The Curie–Weiss temperature is −0.60 K.", "The remaining notes are on the crystal's structure and ground state.", "The magnetic order is undecided, since the lowest states are too close to rank with confidence.", "The gap depends on the order: in r²SCAN and on the same k-points, another state, with opposed spins and no net moment, has a gap that is 0.05 eV wider.", "Without a U, the gap in r²SCAN of a compound with moments on an open d shell can be several times too narrow."]}, "run_times": {"this_property": ["r²SCAN single point, 10 runs (46 atoms, spin-polarised): from 24 s (36 k-points) to 36 s (30 k-points) on 16 vCPUs (AMD EPYC), summing to 4.7 min.", "UppASD, classical Heisenberg Monte Carlo temperature scan with the model's ground state (1 spin and 1 coupling per cell, supercells of some thousands of spins): 14 s on 16 vCPUs (AMD EPYC).", "Together these used 79 vCPU-minutes."]}}